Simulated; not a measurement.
{"formula": "Fr3RhO3", "space_group": "P2_1/m", "property": "Bader charges", "method": {"name": "r²SCAN+rVV10, with Bader's analysis of the density", "program": "our DFT code", "known_error": "In our tests on over 100 crystals, our DFT code's and VASP's mean charges of an element differed by 0.01 e in the median, and by about 0.3 e at most, in perchlorates, where our DFT code's match a calculation with all the electrons."}, "notes": ["A Bader charge is not an oxidation state: in a salt it's usually smaller, and in an alloy it also counts how the atoms share the space.", "Our own script averages the atoms' charges, and gives any maximum of the density on a bond between two like atoms of a non-metal or metalloid to those atoms.", "The values leave out spin–orbit coupling.", "The remaining notes are on the crystal's structure and ground state.", "Nearly all the compounds of Fr from which the hull is built are copies of like elements' compounds, so a missing competing phase is likelier than usual."], "caution": "The crystal's structure or ground state is in some doubt; see the notes after the results.", "structure": {"cell": {"a": 7.749, "b": 6.17, "c": 7.927, "beta": 101.87}, "sites": [["Fr", "2e", 0.09, 0.25, 0.3046], ["Fr", "2e", 0.621, 0.25, 0.4013], ["Fr", "2e", 0.6865, 0.25, 0.921], ["Rh", "2e", 0.2017, 0.25, 0.7839], ["O", "2e", 0.2927, 0.25, 0.0162], ["O", "2e", 0.3598, 0.25, 0.6385], ["O", "2e", 0.9646, 0.25, 0.689]], "relaxed_in": "r²SCAN+rVV10", "starting_structure": "a guess, made by putting other elements into another crystal's structure, with its cell estimated from like compounds, by learned potentials and a fit to DFT's volumes"}, "values": {"mean_charges_e": {"Fr": 0.82, "Rh": 0.86, "O": -1.11}, "mean_basin_volumes_Å3": {"Fr": 37.7, "Rh": 21.4, "O": 16.9}}, "ground_state": {"method": "r²SCAN+rVV10", "program": "our DFT code", "energy_above_hull_meV_per_atom": 16, "magnetic_order": "none"}, "notes_on_the_results": {"notes": ["The remaining notes are on the crystal's structure and ground state.", "In our tests on compounds of Rh, Ir, Pd, Pt or Au with oxygen or a halogen, so narrow a gap in r²SCAN+rVV10 was typically 45 to 65% narrower than HSE06's, which may itself be too wide."]}, "run_times": {"this_property": ["Our DFT code, r²SCAN+rVV10 single point with Bader charges (14 atoms, 96 k-points): 38 s on 16 vCPUs (Intel Xeon)."]}}